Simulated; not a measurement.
{"series": "Selective deposition: each precursor on a layer of BuPO₃H₂ [butylphosphonic acid] on amorphous MoO₃ with 4.1 OH per nm² (a model of molybdenum's native oxide)", "what_changes": "the precursor", "about": "These values are gathered from the members' own records, and the series may have further members that aren't given here. A pair of members is compared in the methods that have both. The methods disagree on it if two put it in opposite orders, each by more than any stated margin, and it's otherwise too close to tell if one is within that margin. Signs are counted likewise. A percentage is null where the mean size is within the margin. Agreement between methods doesn't show that they're right.", "quantities": [{"quantity": "the whole precursor's adsorption energy on the full layer, in eV", "methods_and_checks": ["Plane-wave PAW DFT on slabs in the DFT code. Learned potentials proposed the structures, r²SCAN+rVV10 converged them, and any other method is a single point on those. Energies have no zero-point terms. Each member has the fastest of its searched reactions, by transition-state theory at 250 °C and 10 Pa, so the sort can change along the series. A product can fall back until its by-product leaves, or until a further step uses it up, which is assumed to take a second. An H atom that splits off an arriving molecule on a metal is assumed not to return. The layer is one packing in a small periodic cell, on an ideal slab, and a missing molecule repeats in every cell. A real layer has a range of gaps, and boundaries and dirt, and can spread aside to make room. A co-reactant can also change it, as by hydrolysing a silane's remaining ligands. So these numbers don't say whether a real film grows. No barrier in a layer has been checked against a measurement. Forty cases on layers were searched again, from another seed and with twice the effort. In r²SCAN+rVV10, 76 bound states moved by 0.06 eV on average (5% of the binding), and three were lower by 0.2 to 0.9 eV. 126 reactions' tops moved by 0.15 eV (13% of their mean distance from the gas's level): 12 were lower by 0.2 to 1.3 eV, and 14 higher by 0.2 to 1.0. So the fastest rate at 250 °C moved over a hundredfold on 17 of 75 faces. Both searches share their potentials and their rules for sites, and can miss the same path. These are calculated steps on ideal slabs, and no forecast of whether or where a film grows, even where the methods agree. A rule that we built on such steps called 22 of 50 published cases of selective deposition rightly (44%), where always saying “no selectivity” gets 25."], "members": [{"member": "Hf(NMe₂)₄ [tetrakis(dimethylamido)hafnium]", "r²SCAN+rVV10": -1.4, "rev-vdW-DF2": -1.02, "optB88-vdW": -1.52, "HSE06-D3(BJ)": -1.19}, {"member": "HfCl₄ [hafnium tetrachloride]", "r²SCAN+rVV10": -1.37, "rev-vdW-DF2": -1.04, "optB88-vdW": -1.36, "HSE06-D3(BJ)": -1.34, "ωB97M-V": -1.69}, {"member": "MoCl₅ [molybdenum pentachloride]", "r²SCAN+rVV10": -1.18, "rev-vdW-DF2": -0.99, "optB88-vdW": -1.28, "HSE06-D3(BJ)": -1.02}, {"member": "MoO₂Cl₂ [dichlorodioxomolybdenum]", "r²SCAN+rVV10": -0.69, "rev-vdW-DF2": -0.54, "optB88-vdW": -0.73, "HSE06-D3(BJ)": -0.71, "ωB97M-V": -0.73}, {"member": "Ru(EtCp)₂ [bis(ethylcyclopentadienyl)ruthenium]", "r²SCAN+rVV10": -0.77, "rev-vdW-DF2": -0.72, "optB88-vdW": -1.06, "HSE06-D3(BJ)": -0.63}, {"member": "Ru(tmm)(CO)₃ [tricarbonyl(trimethylenemethane)ruthenium]", "r²SCAN+rVV10": -0.54, "rev-vdW-DF2": -0.49, "optB88-vdW": -0.72, "HSE06-D3(BJ)": -0.52}], "agreement": {"margin": 0.1, "all methods": {"on_each_member's_sign": {"agree": 6, "disagree": 0}, "on_each_pair's_order": {"agree": 10, "disagree": 1, "too_close_to_tell": 4}}, "rev-vdW-DF2 against r²SCAN+rVV10": {"on_each_member's_sign": {"agree": 6, "disagree": 0}, "on_each_pair's_order": {"agree": 10, "disagree": 0, "too_close_to_tell": 5}, "mean_difference": 0.192, "mean_absolute_difference_as_percent_of_the_mean_size": 19.3, "mean_absolute_difference_in_changes_between_members_as_percent_of_their_mean_size": 37.5}, "optB88-vdW against r²SCAN+rVV10": {"on_each_member's_sign": {"agree": 6, "disagree": 0}, "on_each_pair's_order": {"agree": 11, "disagree": 0, "too_close_to_tell": 4}, "mean_difference": -0.12, "mean_absolute_difference_as_percent_of_the_mean_size": 12.4, "mean_absolute_difference_in_changes_between_members_as_percent_of_their_mean_size": 28.7}, "HSE06-D3(BJ) against r²SCAN+rVV10": {"on_each_member's_sign": {"agree": 6, "disagree": 0}, "on_each_pair's_order": {"agree": 13, "disagree": 0, "too_close_to_tell": 2}, "mean_difference": 0.09, "mean_absolute_difference_as_percent_of_the_mean_size": 9.7, "mean_absolute_difference_in_changes_between_members_as_percent_of_their_mean_size": 24.9}, "ωB97M-V against r²SCAN+rVV10": {"on_each_member's_sign": {"agree": 2, "disagree": 0}, "on_each_pair's_order": {"agree": 1, "disagree": 0}, "mean_difference": -0.18, "mean_absolute_difference_as_percent_of_the_mean_size": 17.5, "mean_absolute_difference_in_changes_between_members_as_percent_of_their_mean_size": 41.2}}}, {"quantity": "the energy of the fastest reaction's top on the full layer, from the reactants, in eV", "methods_and_checks": ["Plane-wave PAW DFT on slabs in the DFT code. Learned potentials proposed the structures, r²SCAN+rVV10 converged them, and any other method is a single point on those. Energies have no zero-point terms. Each member has the fastest of its searched reactions, by transition-state theory at 250 °C and 10 Pa, so the sort can change along the series. A product can fall back until its by-product leaves, or until a further step uses it up, which is assumed to take a second. An H atom that splits off an arriving molecule on a metal is assumed not to return. The layer is one packing in a small periodic cell, on an ideal slab, and a missing molecule repeats in every cell. A real layer has a range of gaps, and boundaries and dirt, and can spread aside to make room. A co-reactant can also change it, as by hydrolysing a silane's remaining ligands. So these numbers don't say whether a real film grows. No barrier in a layer has been checked against a measurement. Forty cases on layers were searched again, from another seed and with twice the effort. In r²SCAN+rVV10, 76 bound states moved by 0.06 eV on average (5% of the binding), and three were lower by 0.2 to 0.9 eV. 126 reactions' tops moved by 0.15 eV (13% of their mean distance from the gas's level): 12 were lower by 0.2 to 1.3 eV, and 14 higher by 0.2 to 1.0. So the fastest rate at 250 °C moved over a hundredfold on 17 of 75 faces. Both searches share their potentials and their rules for sites, and can miss the same path. These are calculated steps on ideal slabs, and no forecast of whether or where a film grows, even where the methods agree. A rule that we built on such steps called 22 of 50 published cases of selective deposition rightly (44%), where always saying “no selectivity” gets 25."], "members": [{"member": "Hf(NMe₂)₄ [tetrakis(dimethylamido)hafnium]", "note": "[C₄H₉O₃P]H* + Hf(NMe₂)₄ → [C₄H₉O₃P]Hf(NMe₂)₃* + HNMe₂, where the inhibitor's group is in square brackets. It's taken to have no barrier, which DFT didn't test. Somewhere on its path other bonds changed too, or an inhibitor was pushed up."}, {"member": "HfCl₄ [hafnium tetrachloride]", "note": "[C₄H₉O₃P]H* + HfCl₄ → [C₄H₉O₃P]HfCl₃* + HCl, where the inhibitor's group is in square brackets. Its top is a constrained structure, and no saddle. Somewhere on its path other bonds changed too, or an inhibitor was pushed up.", "r²SCAN+rVV10": -0.94, "rev-vdW-DF2": -0.8, "optB88-vdW": -1.1, "HSE06-D3(BJ)": -0.99, "ωB97M-V": -1.17}, {"member": "MoCl₅ [molybdenum pentachloride]", "note": "[C₄H₉O₃P]H* + MoCl₅ → [C₄H₉O₃P]MoCl₄* + HCl, where the inhibitor's group is in square brackets. Its top is a constrained structure, and no saddle. Somewhere on its path other bonds changed too, or an inhibitor was pushed up. Its products apart lie higher still.", "r²SCAN+rVV10": -0.44, "rev-vdW-DF2": -0.4, "optB88-vdW": -0.64, "HSE06-D3(BJ)": -0.61}, {"member": "MoO₂Cl₂ [dichlorodioxomolybdenum]", "note": "[C₄H₉O₃P]H* + MoO₂Cl₂ → [C₄H₉O₃P]MoO₂Cl* + HCl, where the inhibitor's group is in square brackets. Its top is a constrained structure, and no saddle.", "r²SCAN+rVV10": -0.2, "rev-vdW-DF2": -0.04, "optB88-vdW": -0.28, "HSE06-D3(BJ)": -0.33, "ωB97M-V": -0.25}, {"member": "Ru(EtCp)₂ [bis(ethylcyclopentadienyl)ruthenium]", "note": "Ru(EtCp)₂ → C₁₄H₁₇Ru* + H*, by C–H scission. Its top is a constrained structure, and no saddle. Somewhere on its path other bonds changed too, or an inhibitor was pushed up.", "r²SCAN+rVV10": 1.63, "rev-vdW-DF2": 1.89, "optB88-vdW": 1.54, "HSE06-D3(BJ)": 1.56}, {"member": "Ru(tmm)(CO)₃ [tricarbonyl(trimethylenemethane)ruthenium]", "note": "[C₄H₁₀O₃P]* + Ru(tmm)(CO)₃ → [C₄H₁₀O₃P]Ru(tmm)(CO)₂* + CO, where the inhibitor's group is in square brackets.", "r²SCAN+rVV10": 1.47, "rev-vdW-DF2": 1.42, "optB88-vdW": 1.06, "HSE06-D3(BJ)": 1.36}], "agreement": {"margin": 0.1, "all methods": {"on_each_member's_sign": {"agree": 4, "disagree": 0, "too_close_to_tell": 1}, "on_each_pair's_order": {"agree": 10, "disagree": 0}}, "rev-vdW-DF2 against r²SCAN+rVV10": {"on_each_member's_sign": {"agree": 4, "disagree": 0, "too_close_to_tell": 1}, "on_each_pair's_order": {"agree": 10, "disagree": 0}, "mean_difference": 0.11, "mean_absolute_difference_as_percent_of_the_mean_size": 13.9, "mean_absolute_difference_in_changes_between_members_as_percent_of_their_mean_size": 10.5}, "optB88-vdW against r²SCAN+rVV10": {"on_each_member's_sign": {"agree": 5, "disagree": 0}, "on_each_pair's_order": {"agree": 10, "disagree": 0}, "mean_difference": -0.188, "mean_absolute_difference_as_percent_of_the_mean_size": 20.1, "mean_absolute_difference_in_changes_between_members_as_percent_of_their_mean_size": 10.9}, "HSE06-D3(BJ) against r²SCAN+rVV10": {"on_each_member's_sign": {"agree": 5, "disagree": 0}, "on_each_pair's_order": {"agree": 10, "disagree": 0}, "mean_difference": -0.106, "mean_absolute_difference_as_percent_of_the_mean_size": 11.3, "mean_absolute_difference_in_changes_between_members_as_percent_of_their_mean_size": 4.3}, "ωB97M-V against r²SCAN+rVV10": {"on_each_member's_sign": {"agree": 2, "disagree": 0}, "on_each_pair's_order": {"agree": 1, "disagree": 0}, "mean_difference": -0.14, "mean_absolute_difference_as_percent_of_the_mean_size": 24.6, "mean_absolute_difference_in_changes_between_members_as_percent_of_their_mean_size": 24.3}}}, {"quantity": "the whole precursor's adsorption energy on the layer with one molecule missing, in eV", "methods_and_checks": ["Plane-wave PAW DFT on slabs in the DFT code. Learned potentials proposed the structures, r²SCAN+rVV10 converged them, and any other method is a single point on those. Energies have no zero-point terms. Each member has the fastest of its searched reactions, by transition-state theory at 250 °C and 10 Pa, so the sort can change along the series. A product can fall back until its by-product leaves, or until a further step uses it up, which is assumed to take a second. An H atom that splits off an arriving molecule on a metal is assumed not to return. The layer is one packing in a small periodic cell, on an ideal slab, and a missing molecule repeats in every cell. A real layer has a range of gaps, and boundaries and dirt, and can spread aside to make room. A co-reactant can also change it, as by hydrolysing a silane's remaining ligands. So these numbers don't say whether a real film grows. No barrier in a layer has been checked against a measurement. Forty cases on layers were searched again, from another seed and with twice the effort. In r²SCAN+rVV10, 76 bound states moved by 0.06 eV on average (5% of the binding), and three were lower by 0.2 to 0.9 eV. 126 reactions' tops moved by 0.15 eV (13% of their mean distance from the gas's level): 12 were lower by 0.2 to 1.3 eV, and 14 higher by 0.2 to 1.0. So the fastest rate at 250 °C moved over a hundredfold on 17 of 75 faces. Both searches share their potentials and their rules for sites, and can miss the same path. These are calculated steps on ideal slabs, and no forecast of whether or where a film grows, even where the methods agree. A rule that we built on such steps called 22 of 50 published cases of selective deposition rightly (44%), where always saying “no selectivity” gets 25."], "members": [{"member": "Hf(NMe₂)₄ [tetrakis(dimethylamido)hafnium]", "r²SCAN+rVV10": -1.95, "rev-vdW-DF2": -1.58, "optB88-vdW": -2.08, "HSE06-D3(BJ)": -1.6}, {"member": "HfCl₄ [hafnium tetrachloride]", "r²SCAN+rVV10": -1.35, "rev-vdW-DF2": -0.98, "optB88-vdW": -1.34, "HSE06-D3(BJ)": -1.19}, {"member": "MoCl₅ [molybdenum pentachloride]", "r²SCAN+rVV10": -1.06, "rev-vdW-DF2": -0.94, "optB88-vdW": -1.21, "HSE06-D3(BJ)": -1.18}, {"member": "MoO₂Cl₂ [dichlorodioxomolybdenum]", "r²SCAN+rVV10": -0.68, "rev-vdW-DF2": -0.56, "optB88-vdW": -0.8, "HSE06-D3(BJ)": -0.82, "ωB97M-V": -0.76}, {"member": "Ru(EtCp)₂ [bis(ethylcyclopentadienyl)ruthenium]", "r²SCAN+rVV10": -1.07, "rev-vdW-DF2": -0.98, "optB88-vdW": -1.38, "HSE06-D3(BJ)": -0.94}, {"member": "Ru(tmm)(CO)₃ [tricarbonyl(trimethylenemethane)ruthenium]", "r²SCAN+rVV10": -0.61, "rev-vdW-DF2": -0.55, "optB88-vdW": -0.88, "HSE06-D3(BJ)": -0.6}], "agreement": {"margin": 0.1, "all methods": {"on_each_member's_sign": {"agree": 6, "disagree": 0}, "on_each_pair's_order": {"agree": 11, "disagree": 1, "too_close_to_tell": 3}}, "rev-vdW-DF2 against r²SCAN+rVV10": {"on_each_member's_sign": {"agree": 6, "disagree": 0}, "on_each_pair's_order": {"agree": 11, "disagree": 0, "too_close_to_tell": 4}, "mean_difference": 0.188, "mean_absolute_difference_as_percent_of_the_mean_size": 16.8, "mean_absolute_difference_in_changes_between_members_as_percent_of_their_mean_size": 27.4}, "optB88-vdW against r²SCAN+rVV10": {"on_each_member's_sign": {"agree": 6, "disagree": 0}, "on_each_pair's_order": {"agree": 12, "disagree": 0, "too_close_to_tell": 3}, "mean_difference": -0.162, "mean_absolute_difference_as_percent_of_the_mean_size": 14.7, "mean_absolute_difference_in_changes_between_members_as_percent_of_their_mean_size": 23.7}, "HSE06-D3(BJ) against r²SCAN+rVV10": {"on_each_member's_sign": {"agree": 6, "disagree": 0}, "on_each_pair's_order": {"agree": 12, "disagree": 0, "too_close_to_tell": 3}, "mean_difference": 0.065, "mean_absolute_difference_as_percent_of_the_mean_size": 13.5, "mean_absolute_difference_in_changes_between_members_as_percent_of_their_mean_size": 39.1}}}, {"quantity": "the energy of the fastest reaction's top on the layer with one molecule missing, from the reactants, in eV", "methods_and_checks": ["Plane-wave PAW DFT on slabs in the DFT code. Learned potentials proposed the structures, r²SCAN+rVV10 converged them, and any other method is a single point on those. Energies have no zero-point terms. Each member has the fastest of its searched reactions, by transition-state theory at 250 °C and 10 Pa, so the sort can change along the series. A product can fall back until its by-product leaves, or until a further step uses it up, which is assumed to take a second. An H atom that splits off an arriving molecule on a metal is assumed not to return. The layer is one packing in a small periodic cell, on an ideal slab, and a missing molecule repeats in every cell. A real layer has a range of gaps, and boundaries and dirt, and can spread aside to make room. A co-reactant can also change it, as by hydrolysing a silane's remaining ligands. So these numbers don't say whether a real film grows. No barrier in a layer has been checked against a measurement. Forty cases on layers were searched again, from another seed and with twice the effort. In r²SCAN+rVV10, 76 bound states moved by 0.06 eV on average (5% of the binding), and three were lower by 0.2 to 0.9 eV. 126 reactions' tops moved by 0.15 eV (13% of their mean distance from the gas's level): 12 were lower by 0.2 to 1.3 eV, and 14 higher by 0.2 to 1.0. So the fastest rate at 250 °C moved over a hundredfold on 17 of 75 faces. Both searches share their potentials and their rules for sites, and can miss the same path. These are calculated steps on ideal slabs, and no forecast of whether or where a film grows, even where the methods agree. A rule that we built on such steps called 22 of 50 published cases of selective deposition rightly (44%), where always saying “no selectivity” gets 25."], "members": [{"member": "Hf(NMe₂)₄ [tetrakis(dimethylamido)hafnium]", "note": "O–H* + Hf(NMe₂)₄ → O–Hf(NMe₂)₃* + HNMe₂. It's taken to have no barrier, which DFT didn't test. Somewhere on its path other bonds changed too, or an inhibitor was pushed up."}, {"member": "HfCl₄ [hafnium tetrachloride]", "note": "O–H* + HfCl₄ → O–HfCl₃* + HCl. Its top is a constrained structure, and no saddle. Somewhere on its path other bonds changed too, or an inhibitor was pushed up.", "r²SCAN+rVV10": -0.85, "rev-vdW-DF2": -0.56, "optB88-vdW": -0.89, "HSE06-D3(BJ)": -0.57}, {"member": "MoCl₅ [molybdenum pentachloride]", "note": "[C₄H₉O₃P]H* + MoCl₅ → [C₄H₉O₃P]MoCl₄* + HCl, where the inhibitor's group is in square brackets. It rises to its products. Somewhere on its path other bonds changed too, or an inhibitor was pushed up."}, {"member": "MoO₂Cl₂ [dichlorodioxomolybdenum]", "note": "O–H* + MoO₂Cl₂ → O–MoO₂Cl* + HCl. Its top is a constrained structure, and no saddle. Somewhere on its path other bonds changed too, or an inhibitor was pushed up. Its products apart lie higher still.", "r²SCAN+rVV10": -0.21, "rev-vdW-DF2": 0.09, "optB88-vdW": -0.21, "HSE06-D3(BJ)": 0.24, "ωB97M-V": 0.02}, {"member": "Ru(EtCp)₂ [bis(ethylcyclopentadienyl)ruthenium]", "note": "[C₄H₉O₃P]H* + Ru(EtCp)₂ → [C₄H₉O₃P]Ru(EtCp)* + EtCpH, where the inhibitor's group is in square brackets. Its top is a constrained structure, and no saddle. Somewhere on its path other bonds changed too, or an inhibitor was pushed up.", "r²SCAN+rVV10": 1.08, "rev-vdW-DF2": 1.12, "optB88-vdW": 0.58, "HSE06-D3(BJ)": 1.49}, {"member": "Ru(tmm)(CO)₃ [tricarbonyl(trimethylenemethane)ruthenium]", "note": "[C₄H₁₀O₃P]* + Ru(tmm)(CO)₃ → [C₄H₁₀O₃P]Ru(tmm)(CO)₂* + CO, where the inhibitor's group is in square brackets. Its top is a constrained structure, and no saddle.", "r²SCAN+rVV10": 1.22, "rev-vdW-DF2": 1.28, "optB88-vdW": 1.01, "HSE06-D3(BJ)": 1.44}], "agreement": {"margin": 0.1, "all methods": {"on_each_member's_sign": {"agree": 3, "disagree": 1}, "on_each_pair's_order": {"agree": 5, "disagree": 0, "too_close_to_tell": 1}}, "rev-vdW-DF2 against r²SCAN+rVV10": {"on_each_member's_sign": {"agree": 3, "disagree": 0, "too_close_to_tell": 1}, "on_each_pair's_order": {"agree": 6, "disagree": 0}, "mean_difference": 0.172, "mean_absolute_difference_as_percent_of_the_mean_size": 20.5, "mean_absolute_difference_in_changes_between_members_as_percent_of_their_mean_size": 13.5}, "optB88-vdW against r²SCAN+rVV10": {"on_each_member's_sign": {"agree": 4, "disagree": 0}, "on_each_pair's_order": {"agree": 6, "disagree": 0}, "mean_difference": -0.188, "mean_absolute_difference_as_percent_of_the_mean_size": 22.3, "mean_absolute_difference_in_changes_between_members_as_percent_of_their_mean_size": 22.3}, "HSE06-D3(BJ) against r²SCAN+rVV10": {"on_each_member's_sign": {"agree": 3, "disagree": 1}, "on_each_pair's_order": {"agree": 5, "disagree": 0, "too_close_to_tell": 1}, "mean_difference": 0.34, "mean_absolute_difference_as_percent_of_the_mean_size": 40.5, "mean_absolute_difference_in_changes_between_members_as_percent_of_their_mean_size": 10.9}}}]}